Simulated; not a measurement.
{"formula": "Rb2Te2O7", "space_group": "Pbam", "property": "effective masses", "method": {"name": "r²SCAN without spin–orbit coupling or phonons, as the bare bands' conductivity masses, averaged over each edge's carriers at 300 K", "program": "The DFT code and BoltzTraP2 26.3.1"}, "notes": ["A carrier's mass is the harmonic mean over directions.", "The distance to the next band is the least at one k-point, among the states within 0.1 eV of the edge.", "Values are capped at 50 mₑ. A heavier mass is only rough, and the interpolation's noise can make it far too light.", "Coordinates of k are in the reciprocal axes of the conventional cell.", "The remaining notes are on the crystal's structure and ground state.", "The gap in r²SCAN is typically 20 to 30% too narrow, by our tests."], "caution": "Some of these results are doubtful; see the notes after them.", "structure": {"cell": {"a": 6.265, "b": 14.069, "c": 3.852}, "sites": [["Rb", "4g", 0.1433, 0.1801, 0], ["Te", "4h", 0.2148, 0.447, 0.5], ["O", "2b", 0, 0, 0.5], ["O", "4g", 0.2242, 0.4568, 0], ["O", "4h", 0.0982, 0.5772, 0.5], ["O", "4h", 0.2109, 0.822, 0.5]], "relaxed_in": "r²SCAN", "starting_structure": "a guess, made by putting other elements into another crystal's structure, and relaxing or resizing it with learned potentials"}, "values": {"electron_mass_mₑ": 0.54, "electron_masses_by_direction_mₑ": {"along a": 0.45, "along c": 0.49, "along b": 0.78}, "electron_density_of_states_mass_mₑ": 0.54, "effective_density_of_conduction_states_at_300_K_per_cm3": 9.9e+18, "conduction_bottom_at": "Γ", "distance_to_the_next_conduction_band_eV": 0.22, "hole_mass_mₑ": 2.7, "hole_masses_by_direction_mₑ": {"along c": 1.2, "along a": 3.8, "along b": "over 50"}, "hole_density_of_states_mass_mₑ": 5.4, "effective_density_of_valence_states_at_300_K_per_cm3": 3.1e+20, "valence_top_at": "zone-boundary point k = (0.5, 0.5, 0.5)", "distance_to_the_next_valence_band_eV": 0.0}, "ground_state": {"method": "r²SCAN", "program": "dft", "energy_above_hull_meV_per_atom": 0, "magnetic_order": "none"}, "notes_on_the_results": {"notes": ["Holes, whose edge lies at the zone-boundary point k = (0.5, 0.5, 0.5): 1.18 mₑ along c, 3.78 along a and 990 along b, with a harmonic mean of 2.70. Their density-of-states mass, with all bands and valleys, is 5.38 mₑ. Two bands meet at the edge, to within 5 meV.", "The gap of these bands, 1.55 eV, is well under HSE06's with spin–orbit coupling, 2.62, so their edges may be other states than the real ones, or have other shapes."], "on_the_method": {"known_error": "These bands' gap is far from HSE06's, which our tests don't cover, and a light band's mass can then be off by a factor of two or more."}}, "run_times": {"this_property": ["r²SCAN single point with band energies, 6 runs (22 atoms, 24 k-points): from 9 s (bands at 42 k-points) to 60 s (bands at 154 k-points) on 16 vCPUs (Intel Xeon), summing to 3.4 min.", "r²SCAN single point with band energies (22 atoms, 24 k-points, bands at 1 k-point): 16 s on 4 vCPUs (Intel Xeon).", "BoltzTraP2, band interpolation and Boltzmann transport (22 atoms, 8 bands, 442 irreducible k-points): 11 s on 4 vCPUs (AMD EPYC).", "Together these used 55 vCPU-minutes."]}}